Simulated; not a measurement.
{"material": "Pnma NiGe(001) on I-42m Zr₃GeO₈(001)", "family": "metals on semiconductors and insulators", "design": {"substrate": "Zr3GeO8", "film": "NiGe", "fit": 1}, "method": "One abrupt interface between two stoichiometric slabs in vacuum, at 0 K, with the film strained to the substrate. Indices are on the axes of each space group's standard setting. Each crystal was relaxed beforehand in r²SCAN+rVV10 in VASP. The learned potential PET-MAD ranked its faces and endings, and with D3 chose the arrangement, and but for magnetic metals and some other magnets set the film's thinning and inner displacements and each slab's far face, which DFT holds as they are. r²SCAN+rVV10 in our DFT code (PAW, 480 eV, dipole correction) relaxed up to 6 Å on each side of the interface, and the same atoms of each slab alone, for up to three pairs of endings. The values are those of the pair with the highest work of separation less the cost of its two cuts, which is the potential's less what the bare slabs gain in DFT. Band edges are those of the unstrained bulk crystals in HSE06, plus any spin–orbit shift from r²SCAN in VASP, lined up by the atoms' potentials in each slab's middle, and followed to the interface along any field there.", "check_against_measurements": {"summary": "The barriers were compared with published measurements on 249 pairs, whatever face was measured and with a pair's two barriers related by its measured gap, and were 0.45 eV off for electrons and 0.53 for holes (root mean square), with the largest misses on wide gaps. Their differences between two substrates under one metal beat predicting none, though for electrons only narrowly without the gaps of over 5 eV, but those between two metals on one substrate didn't: they were 0.44 eV off against 0.38, though 70% of those measured at 0.2 eV or more had the right sign. The works were compared with those of 62 pairs, mostly from liquid drops on ceramics or glass and then raised by 28% (the median by which the solid metals' calculated surface energies exceed their liquids' measured surface tensions), and were 0.76 J/m² too high on average, most of all on nitrides, SiC and diamond, and their differences were worse than predicting none (1.04 against 0.54 J/m²). The dipole is unchecked. Where two metals' barriers were calculated to differ by 0.65 eV or more, the measured difference was typically a third of that, so a ranking of metals is the calculation's, and may not hold in real contacts. The 25 electron barriers that were calculated at 0.6 eV or less, with 1.5 eV or more for holes, were 0.5 eV too low on average. About a fifth of the library was added after this comparison: most of its magnets, ordered alloys and semimetals, every crystal of over 24 atoms, and those with Pr, Nd or a noble gas. Eleven electron barriers with those metals, seven of them Cr's, were then 0.77 eV off, or 0.43 without Cr on BN, which was 2.2 eV too low. Three more were stopped unfinished.", "properties": {"electron barrier": {"bar": "missed, with an error in a change of substrate of 0.63 eV, against a bar of 0.40 and 1.31 for predicting no change", "least_change_taken_as_resolved": "0.65 eV"}, "hole barrier": {"bar": "missed, with an error in a change of substrate of 0.80 eV, against a bar of 0.40 and 1.71 for predicting no change", "least_change_taken_as_resolved": "0.8 eV"}}, "failed": {"a barrier's change between two metals on one substrate": "an error of 0.44 eV, against a bar of 0.40 and 0.38 for predicting no change", "work of separation": "an error in a change of 1.04 J/m², against a bar of 0.45 and 0.54 for predicting no change"}}, "known_limit": "Against measurements of liquid metals on crystals with a gap, this method's works of separation did worse than predicting no change. They are those of ideal, clean faces, and can be many times the measured ones, above all on diamond, SiC and nitrides. Our DFT code often warns that a k-mesh, which is shifted off Γ, lacks the crystal's symmetry. For 107 bulk crystals with that warning, the HSE06 gaps were within 0.1 eV of VASP's. Its effect on the slabs is untested.", "warnings": ["Nothing tests how far the two crystals would react in time, or whether this interface could be grown. Other faces, endings or oxygen contents can give very different values."], "caution": "Some of these results are doubtful; see the notes after them.", "substrate": {"formula": "Zr3GeO8", "space_group": "I-42m", "lattice_lengths_A": [5.009, 5.009, 10.454], "face": "(001)", "cells_in_the_ending": 1, "outer_planes_before_relaxing": "O₂, ZrGe at 0.9 Å, O₂ at 1.9 Å, O₂ at 2.6 Å", "on_the_relaxed_bare_face": "each element's outermost atom lies at a depth of 0.0 Å for O, 0.7 Å for Ge and 0.9 Å for Zr", "hse06_gap_eV": 5.72, "r2scan_rvv10_gap_without_spin_orbit_coupling_eV": 4.58, "spin_orbit_coupling_included": true, "bare_ionisation_energy_eV": 8.66, "bare_electron_affinity_eV": 2.94}, "film": {"formula": "NiGe", "space_group": "Pnma", "lattice_lengths_A": [5.315, 3.426, 5.777], "face": "(001)", "cells_in_the_ending": 1, "outer_planes_before_relaxing": "Ge, Ni at 0.6 Å, Ni at 1.3 Å, Ge at 1.9 Å", "on_the_relaxed_bare_face": "each element's outermost atom lies at a depth of 0.0 Å for Ge and 0.6 Å for Ni", "note": "The lattice lengths are the unstrained crystal's, and the bare levels the strained film's.", "bare_work_function_eV": 4.47}, "fit": "4 cells of NiGe(001) on 3 of Zr₃GeO₈(001), with [010] along [110], in 75.3 Å² and 208 atoms; the film is strained by +3.4% and −0.1% in the plane and −2.0% along its normal", "values": {"electron_barrier_eV": 1.58, "hole_barrier_eV": 4.14, "work_of_separation_J_per_m2": 0.95, "shortest_distance_across_A": 1.9, "interface_dipole_eV": -0.05}, "standard_errors": {"work_of_separation_J_per_m2": 0.01, "electron_barrier_eV": 0.08, "hole_barrier_eV": 0.08, "interface_dipole_eV": 0.01, "shortest_distance_across_A": 0.03}, "definitions": {"electron_barrier_eV": "The substrate's conduction edge less the Fermi level.", "hole_barrier_eV": "The Fermi level less the substrate's valence edge.", "work_of_separation_J_per_m2": "The energy to part the interface into two relaxed slabs, with the film still strained.", "shortest_distance_across_A": "The shortest distance between an atom of the substrate and one of the film.", "interface_dipole_eV": "How far joining raises the film's levels against the substrate's, from where a common vacuum level puts them.", "standard_errors": "Rough allowances for tied endings, a field in a slab, charge in r²SCAN's bands or a semimetal's gap on the k-mesh. They aren't statistical, and leave out the method's own error."}, "search": ["the learned potential PET-MAD, with D3's dispersion, relaxed 32 placings of 2 pairs of endings, and has a work of separation of 1.08 J/m² for this one", "Zr₃GeO₈ ends, before relaxing and in one cell of its face, in O₂, ZrGe at 0.9 Å, O₂ at 1.9 Å, O₂ at 2.6 Å", "NiGe ends, before relaxing and in one cell of its face, in Ge, Ni at 0.6 Å, Ni at 1.3 Å, Ge at 1.9 Å"], "other_endings": ["in the same DFT with Zr₃GeO₈ ending in O₂, Zr₂ at 1.0 Å, O₂ at 1.9 Å, O₂ at 2.6 Å, which ranks 0.02 J/m² behind: electron barrier 1.43 eV, hole barrier 4.29 eV, dipole −0.03 eV and work of separation 0.93 J/m², with a bare ionisation energy of 8.79 eV for Zr₃GeO₈ and Ge–O nearest across (its joined cell's furthest atom, of O, moved 0.83 Å)", "another pair of endings ties with the first, in this ranking or in the potential's alone, so its values could have come first"], "bonding": "shortest distance across 1.90 Å (Ni–O, the film's atom first); contacts within 1.17 times their covalent radii and 0.7 Å of both atoms' shortest: Ni–O 2.7 per nm² at 1.90–2.17 Å, Ge–O 2.7 per nm² at 1.97–2.13 Å, Ge–Ge 1.3 per nm² at 2.55 Å, Ge–Zr 1.3 per nm² at 2.84 Å", "structure": {"cell_A": [[5.009, 5.009, 0.0], [-10.018, 5.009, 0.0], [0.0, 0.0, 46.08]], "symbols": "O O Zr Zr O O O O Zr Ge O O O O Zr Zr O O O O Zr Ge O O O O Zr Zr O O O O Zr Ge O O O O Zr Zr O O O O Zr Ge O O O O Zr Zr O O O O Zr Ge O O O O Zr Zr O O O O Zr Ge O O O O Zr Zr O O O O Zr Ge O O O O Zr Zr O O O O Zr Ge O O O O Zr Zr O O O O Zr Ge O O O O Zr Zr O O O O Zr Ge O O O O Zr Zr O O O O Zr Ge O O O O Zr Zr O O O O Zr Ge O O Ge Ni Ni Ge Ge Ni Ni Ge Ge Ni Ni Ge Ge Ni Ni Ge Ge Ni Ni Ge Ge Ni Ni Ge Ge Ni Ni Ge Ge Ni Ni Ge Ge Ni Ni Ge Ge Ni Ni Ge Ge Ni Ni Ge Ge Ni Ni Ge Ge Ni Ni Ge Ge Ni Ni Ge Ge Ni Ni Ge Ge Ni Ni Ge", "substrate_atoms": 144, "positions_from_the_learned_potential_A": [[-3.85, 6.19, 7.12], [-6.18, 3.85, 7.13], [-5.01, 7.52, 8.08], [-2.51, 5.02, 8.08], [-1.5, 6.52, 8.98], [-3.51, 8.52, 8.97], [-3.94, 6.09, 9.8], [-6.08, 3.93, 9.8], [-2.51, 7.51, 10.69], [-5.01, 5.01, 10.71], [-3.93, 8.94, 11.62], [-1.08, 6.09, 11.62], [-6.53, 3.49, 12.37], [-3.49, 6.53, 12.37], [-2.5, 5.01, 13.32], [-5.01, 7.51, 13.32], [-4.02, 9.03, 14.27], [-0.99, 5.99, 14.27], [-6.44, 3.57, 15.0], [-3.57, 6.44, 15.0], [-5.01, 5.01, 15.93], [-2.5, 7.51, 15.93], [-1.44, 6.44, 16.87], [-3.57, 8.58, 16.87], [-4.02, 5.99, 17.59], [-5.99, 4.02, 17.59], [-5.01, 7.51, 18.55], [-2.5, 5.01, 18.55], [-1.52, 6.53, 19.5], [-3.49, 8.5, 19.5], [-3.94, 6.08, 20.22], [-6.08, 3.94, 20.22], [-2.5, 7.51, 21.16], [-5.01, 5.01, 21.16], [-3.94, 8.94, 22.1], [-1.06, 6.07, 22.14], [-6.53, 3.48, 22.9], [-3.47, 6.55, 22.92], [-2.5, 5.0, 23.8], [-4.99, 7.57, 23.78], [-4.1, 9.16, 24.69], [-1.09, 6.14, 24.81], [-6.7, 3.85, 25.76], [-3.73, 6.62, 25.82], [-5.13, 5.14, 26.45], [-2.79, 7.83, 26.83], [-1.0, 5.24, 27.83], [-4.18, 8.89, 27.43], [1.16, 1.18, 7.12], [3.84, 3.85, 7.13], [-0.0, 2.51, 8.08], [-7.52, 5.02, 8.08], [-6.51, 6.52, 8.98], [1.5, 3.51, 8.97], [1.07, 1.08, 9.8], [-6.08, 8.94, 9.8], [2.5, 2.51, 10.69], [-0.0, 0.0, 10.71], [1.08, 3.93, 11.62], [-6.09, 6.09, 11.62], [3.49, 3.49, 12.37], [1.52, 1.52, 12.37], [-7.51, 5.01, 13.32], [-0.0, 2.5, 13.32], [0.99, 4.02, 14.27], [-5.99, 5.99, 14.27], [3.57, 3.57, 15.0], [1.44, 1.44, 15.0], [0.0, 0.0, 15.93], [2.5, 2.5, 15.93], [-6.44, 6.44, 16.87], [1.44, 3.57, 16.87], [0.99, 0.99, 17.59], [4.02, 4.02, 17.59], [-0.0, 2.5, 18.55], [-7.51, 5.01, 18.55], [-6.53, 6.53, 19.5], [1.52, 3.49, 19.5], [1.07, 1.07, 20.22], [-6.08, 8.95, 20.22], [2.5, 2.5, 21.16], [0.0, 0.0, 21.16], [1.07, 3.94, 22.09], [-6.06, 6.06, 22.14], [-6.52, 8.5, 22.82], [-8.48, 6.52, 22.85], [-7.48, 5.01, 23.8], [-0.01, 2.49, 23.69], [0.97, 4.0, 24.65], [-6.09, 6.15, 24.79], [3.54, 3.69, 25.46], [1.28, 1.55, 25.56], [-0.13, 0.15, 26.26], [2.52, 2.53, 26.35], [-6.61, 6.45, 27.38], [1.6, 3.82, 27.25], [1.16, 6.19, 7.12], [-1.17, 3.85, 7.13], [-5.01, 2.51, 8.08], [2.5, 5.02, 8.08], [-1.5, 1.51, 8.98], [-3.51, 3.51, 8.97], [1.07, 6.09, 9.8], [-1.07, 3.93, 9.8], [-2.51, 2.51, 10.69], [-0.0, 5.01, 10.71], [-3.93, 3.93, 11.62], [-1.08, 1.08, 11.62], [-1.52, 3.49, 12.37], [1.52, 6.53, 12.37], [2.5, 5.01, 13.32], [0.0, 7.51, 13.32], [-4.02, 4.02, 14.27], [-0.99, 0.99, 14.27], [-1.44, 3.57, 15.0], [1.44, 6.44, 15.0], [-0.0, 5.01, 15.93], [-2.5, 2.5, 15.93], [-1.44, 1.44, 16.87], [-3.57, 3.57, 16.87], [0.99, 5.99, 17.59], [-0.99, 4.02, 17.59], [0.0, 7.51, 18.55], [2.5, 5.01, 18.55], [-1.52, 1.52, 19.5], [-3.49, 3.49, 19.5], [1.07, 6.08, 20.22], [-1.07, 3.94, 20.22], [-2.5, 2.5, 21.16], [-0.0, 5.01, 21.16], [-3.95, 3.95, 22.13], [-1.06, 1.07, 22.1], [-1.53, 3.51, 22.82], [1.51, 6.55, 22.85], [2.49, 4.99, 23.71], [-4.98, 2.53, 23.78], [-4.13, 4.13, 24.77], [-1.12, 1.1, 24.66], [-1.56, 3.69, 25.46], [1.4, 6.48, 25.57], [-0.03, 5.01, 26.26], [-2.6, 2.64, 26.45], [-1.29, 1.7, 27.28], [-3.81, 3.49, 27.39], [-2.93, 1.65, 38.96], [-0.21, 6.44, 38.46], [1.61, 4.62, 37.92], [3.96, 4.78, 37.47], [0.43, 5.8, 36.26], [2.8, 5.93, 35.78], [-5.36, 9.09, 35.13], [2.28, 3.95, 34.55], [-2.92, 1.63, 33.51], [-0.27, 6.55, 32.93], [1.56, 4.67, 32.3], [3.97, 4.77, 31.72], [0.38, 5.91, 30.61], [2.69, 5.92, 30.19], [-5.31, 9.22, 29.38], [2.26, 3.93, 29.07], [-4.18, 7.91, 38.96], [-6.47, 7.7, 38.46], [-4.65, 5.87, 37.92], [-2.3, 6.03, 37.47], [-5.83, 7.05, 36.26], [-3.46, 7.19, 35.78], [-1.6, 5.33, 35.13], [-3.98, 5.2, 34.55], [-4.18, 7.9, 33.49], [-6.55, 7.79, 32.89], [-4.71, 5.91, 32.3], [-2.28, 5.99, 31.8], [-5.86, 7.11, 30.56], [-3.48, 7.28, 30.35], [-1.69, 5.39, 29.57], [-4.1, 5.46, 29.07], [-0.43, 4.15, 38.96], [-2.72, 3.94, 38.46], [-0.9, 2.12, 37.92], [1.45, 2.27, 37.47], [-2.07, 3.29, 36.26], [0.3, 3.43, 35.78], [-7.86, 6.58, 35.13], [-0.22, 1.44, 34.55], [-0.43, 4.15, 33.49], [-2.81, 3.99, 32.94], [-0.96, 2.15, 32.29], [1.44, 2.28, 31.77], [-2.13, 3.3, 30.58], [0.25, 3.51, 30.23], [-7.93, 6.63, 29.53], [-0.39, 1.57, 29.08], [-6.69, 5.4, 38.96], [-8.98, 5.19, 38.46], [-2.15, 8.38, 37.92], [-4.81, 3.52, 37.47], [-8.33, 4.54, 36.26], [-5.96, 4.68, 35.78], [-4.11, 2.82, 35.13], [-1.48, 7.7, 34.55], [-6.68, 5.41, 33.5], [-9.06, 5.28, 32.92], [-2.17, 8.43, 32.33], [-4.8, 3.53, 31.71], [-8.35, 4.6, 30.65], [-6.05, 4.7, 30.16], [-4.18, 3.01, 29.44], [-1.57, 7.7, 29.02]], "relaxed_positions_A": [[-3.85, 6.19, 7.12], [-6.18, 3.85, 7.13], [-5.01, 7.52, 8.08], [-2.51, 5.02, 8.08], [-1.5, 6.52, 8.98], [-3.51, 8.52, 8.97], [-3.94, 6.09, 9.8], [-6.08, 3.93, 9.8], [-2.51, 7.51, 10.69], [-5.01, 5.01, 10.71], [-3.93, 8.94, 11.62], [-1.08, 6.09, 11.62], [-6.53, 3.49, 12.37], [-3.49, 6.53, 12.37], [-2.5, 5.01, 13.32], [-5.01, 7.51, 13.32], [-4.02, 9.03, 14.27], [-0.99, 5.99, 14.27], [-6.44, 3.57, 15.0], [-3.57, 6.44, 15.0], [-5.01, 5.01, 15.93], [-2.5, 7.51, 15.93], [-1.44, 6.44, 16.87], [-3.57, 8.58, 16.87], [-4.02, 5.99, 17.59], [-5.99, 4.02, 17.59], [-5.01, 7.51, 18.55], [-2.5, 5.01, 18.55], [-1.52, 6.53, 19.5], [-3.49, 8.5, 19.5], [-3.94, 6.08, 20.22], [-6.08, 3.94, 20.22], [-2.5, 7.51, 21.16], [-5.01, 5.01, 21.16], [-3.93, 8.94, 22.07], [-1.06, 6.07, 22.1], [-6.53, 3.48, 22.89], [-3.48, 6.55, 22.9], [-2.52, 5.0, 23.8], [-4.99, 7.56, 23.81], [-4.16, 9.21, 24.64], [-1.11, 6.14, 24.77], [-6.74, 3.87, 25.72], [-3.79, 6.67, 25.73], [-5.16, 5.16, 26.43], [-2.82, 7.82, 26.83], [-1.05, 5.31, 27.8], [-4.21, 8.91, 27.39], [1.16, 1.18, 7.12], [3.84, 3.85, 7.13], [-0.0, 2.51, 8.08], [-7.52, 5.02, 8.08], [-6.51, 6.52, 8.98], [1.5, 3.51, 8.97], [1.07, 1.08, 9.8], [-6.08, 8.94, 9.8], [2.5, 2.51, 10.69], [-0.0, 0.0, 10.71], [1.08, 3.93, 11.62], [-6.09, 6.09, 11.62], [3.49, 3.49, 12.37], [1.52, 1.52, 12.37], [-7.51, 5.01, 13.32], [0.0, 2.5, 13.32], [0.99, 4.02, 14.27], [-5.99, 5.99, 14.27], [3.57, 3.57, 15.0], [1.44, 1.44, 15.0], [0.0, 0.0, 15.93], [2.5, 2.5, 15.93], [-6.44, 6.44, 16.87], [1.44, 3.57, 16.87], [0.99, 0.99, 17.59], [4.02, 4.02, 17.59], [0.0, 2.5, 18.55], [-7.51, 5.01, 18.55], [-6.53, 6.53, 19.5], [1.52, 3.49, 19.5], [1.07, 1.07, 20.22], [-6.08, 8.95, 20.22], [2.5, 2.5, 21.16], [0.0, 0.0, 21.16], [1.08, 3.94, 22.06], [-6.07, 6.06, 22.11], [-6.52, 8.5, 22.81], [-8.49, 6.53, 22.84], [-7.5, 4.99, 23.81], [-0.01, 2.49, 23.71], [0.94, 4.02, 24.61], [-6.13, 6.16, 24.75], [3.49, 3.7, 25.46], [1.24, 1.59, 25.55], [-0.18, 0.18, 26.27], [2.48, 2.56, 26.38], [-6.62, 6.46, 27.35], [1.54, 3.84, 27.26], [1.16, 6.19, 7.12], [-1.17, 3.85, 7.13], [-5.01, 2.51, 8.08], [2.5, 5.02, 8.08], [-1.5, 1.51, 8.98], [-3.51, 3.51, 8.97], [1.07, 6.09, 9.8], [-1.07, 3.93, 9.8], [-2.51, 2.51, 10.69], [-0.0, 5.01, 10.71], [-3.93, 3.93, 11.62], [-1.08, 1.08, 11.62], [-1.52, 3.49, 12.37], [1.52, 6.53, 12.37], [2.5, 5.01, 13.32], [0.0, 7.51, 13.32], [-4.02, 4.02, 14.27], [-0.99, 0.99, 14.27], [-1.44, 3.57, 15.0], [1.44, 6.44, 15.0], [0.0, 5.01, 15.93], [-2.5, 2.5, 15.93], [-1.44, 1.44, 16.87], [-3.57, 3.57, 16.87], [0.99, 5.99, 17.59], [-0.99, 4.02, 17.59], [0.0, 7.51, 18.55], [2.5, 5.01, 18.55], [-1.52, 1.52, 19.5], [-3.49, 3.49, 19.5], [1.07, 6.08, 20.22], [-1.07, 3.94, 20.22], [-2.5, 2.5, 21.16], [0.0, 5.01, 21.16], [-3.94, 3.95, 22.1], [-1.07, 1.08, 22.07], [-1.54, 3.52, 22.81], [1.5, 6.54, 22.83], [2.47, 4.98, 23.72], [-4.99, 2.51, 23.79], [-4.17, 4.15, 24.72], [-1.15, 1.11, 24.64], [-1.59, 3.69, 25.46], [1.36, 6.5, 25.53], [-0.06, 5.02, 26.26], [-2.63, 2.64, 26.45], [-1.37, 1.67, 27.27], [-3.85, 3.52, 27.35], [-2.91, 1.66, 38.97], [-0.19, 6.46, 38.48], [1.63, 4.64, 37.94], [3.98, 4.79, 37.49], [0.45, 5.81, 36.28], [2.82, 5.95, 35.79], [-5.34, 9.1, 35.15], [2.3, 3.97, 34.57], [-2.9, 1.64, 33.53], [-0.26, 6.57, 32.93], [1.57, 4.7, 32.31], [3.99, 4.78, 31.74], [0.4, 5.94, 30.59], [2.71, 5.96, 30.23], [-5.36, 9.23, 29.41], [2.22, 3.99, 29.11], [-4.16, 7.93, 38.97], [-6.45, 7.71, 38.48], [-4.63, 5.89, 37.94], [-2.28, 6.05, 37.49], [-5.81, 7.07, 36.28], [-3.44, 7.2, 35.79], [-1.58, 5.35, 35.15], [-3.96, 5.22, 34.57], [-4.15, 7.91, 33.51], [-6.54, 7.81, 32.91], [-4.69, 5.93, 32.32], [-2.26, 6.01, 31.8], [-5.85, 7.13, 30.59], [-3.48, 7.3, 30.4], [-1.68, 5.43, 29.59], [-4.09, 5.53, 29.04], [-0.41, 4.17, 38.97], [-2.7, 3.96, 38.48], [-0.88, 2.14, 37.94], [1.47, 2.29, 37.49], [-2.05, 3.31, 36.28], [0.32, 3.45, 35.79], [-7.84, 6.6, 35.15], [-0.2, 1.46, 34.57], [-0.4, 4.16, 33.51], [-2.8, 4.02, 32.95], [-0.94, 2.17, 32.3], [1.47, 2.3, 31.79], [-2.14, 3.35, 30.58], [0.25, 3.53, 30.28], [-7.92, 6.67, 29.55], [-0.37, 1.61, 29.15], [-6.67, 5.42, 38.97], [-8.96, 5.21, 38.48], [-2.13, 8.4, 37.94], [-4.79, 3.54, 37.49], [-8.31, 4.56, 36.28], [-5.95, 4.7, 35.79], [-4.09, 2.84, 35.15], [-1.46, 7.72, 34.57], [-6.66, 5.42, 33.53], [-9.05, 5.3, 32.93], [-2.16, 8.45, 32.35], [-4.79, 3.56, 31.72], [-8.35, 4.62, 30.63], [-6.03, 4.76, 30.18], [-4.19, 3.07, 29.45], [-1.6, 7.76, 29.07]], "largest_force_eV_per_A": 0.064}, "notes_on_the_results": {"warnings": ["The joined cell has rearranged, moving an atom of O in Zr₃GeO₈ by 1.3 Å, and another search could end elsewhere.", "The crystals have begun to react or mix, and the values include that. These atoms have lost at least half of their shortest bonds to their own crystal, and are bonded to the other: 1 O of Zr₃GeO₈ (from Ge to Ni)."]}, "run_times": ["structure search with the learned potential PET-MAD and D3 (208 atoms): 701 s on 16 vCPUs (AMD EPYC).", "r²SCAN+rVV10 potentials and edges of a bulk crystal in our DFT code (12 atoms): 9 s on 16 vCPUs (Intel Xeon).", "HSE06 band edges of a bulk crystal in our DFT code (12 atoms): 13 s on 16 vCPUs (AMD EPYC).", "r²SCAN+rVV10 relaxation of a slab in our DFT code, 5 runs (64 to 208 atoms): 119 to 1,859 s each on 16 vCPUs (AMD EPYC, Intel Xeon).", "r²SCAN+rVV10 single point of a slab in our DFT code, 2 runs (208 atoms): 384 to 542 s each on 60 vCPUs (Intel Xeon).", "r²SCAN+rVV10 single point of a slab in our DFT code, 3 runs (64 to 144 atoms): 131 to 311 s each on 16 vCPUs (AMD EPYC, Intel Xeon)."]}